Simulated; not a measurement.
{"series": "Local modes of C_O–Sc_Hf(+3) across hosts", "what_changes": "the host", "about": "These values are gathered from the members' own records, and the series may have further members that aren't given here. A pair of members is compared in the methods that have both. The methods disagree on it if two put it in opposite orders, each by more than any stated margin, and it's otherwise too close to tell if one is within that margin. Signs are counted likewise. A percentage is null where the mean size is within the margin. Agreement between methods doesn't show that they're right.", "quantities": [{"quantity": "the harmonic wavenumber of the highest local vibrational mode of the defect's light atoms and their neighbours, in cm⁻¹", "methods_and_checks": ["Plane-wave PAW DFT in VASP, by finite displacements, in cells of 64 to 224 sites. Each method relaxes the defect itself, on one fixed lattice. A mode counts as local only outside the host's phonon bands, so a defect with none may still vibrate faster than one whose mode lies in a gap between them. Another method's value is for the mode that is highest in r²SCAN, though it may not be that method's own highest. It's r²SCAN's value times their ratio, which may be from a smaller cell or fewer k-points. A small v is a vacancy. For modes of heavier atoms, r²SCAN passed a check against 45 measured lines in semiconductors, with none in an oxide. It found no mode for one. Its harmonic values of the rest were 2.0% off on average and 9% at worst, and its changes between defects in one host were 8% off, with the right sign in 269 of the 270 that were over 3%. HSE06 was about 2% off, and PBEsol and RPBE 3 to 4% too low."], "members": [{"member": "monoclinic HfO₂", "note": "In r²SCAN it lies 53% above the host's phonon bands. The light atom with the largest share is C (63%), which is nearest to O at 1.32 Å and O at 1.35 Å.", "r²SCAN": 1251.0, "HSE06": 1315.0, "PBEsol": 1215.0, "RPBE": 1225.0}, {"member": "polar orthorhombic HfO₂", "note": "In r²SCAN it lies 66% above the host's phonon bands. The light atom with the largest share is C (64%), which is nearest to O at 1.31 Å and O at 1.33 Å.", "r²SCAN": 1302.0, "HSE06": 1367.0, "PBEsol": 1278.0, "RPBE": 1264.0}], "agreement": {"margin": 10.0, "all methods": {"on_each_member's_sign": {"agree": 2, "disagree": 0}, "on_each_pair's_order": {"agree": 1, "disagree": 0}}, "HSE06 against r²SCAN": {"on_each_member's_sign": {"agree": 2, "disagree": 0}, "on_each_pair's_order": {"agree": 1, "disagree": 0}, "mean_difference": 64.5, "mean_absolute_difference_as_percent_of_the_mean_size": 5.1, "mean_absolute_difference_in_changes_between_members_as_percent_of_their_mean_size": 2.0}, "PBEsol against r²SCAN": {"on_each_member's_sign": {"agree": 2, "disagree": 0}, "on_each_pair's_order": {"agree": 1, "disagree": 0}, "mean_difference": -30.0, "mean_absolute_difference_as_percent_of_the_mean_size": 2.4, "mean_absolute_difference_in_changes_between_members_as_percent_of_their_mean_size": 23.5}, "RPBE against r²SCAN": {"on_each_member's_sign": {"agree": 2, "disagree": 0}, "on_each_pair's_order": {"agree": 1, "disagree": 0}, "mean_difference": -32.0, "mean_absolute_difference_as_percent_of_the_mean_size": 2.5, "mean_absolute_difference_in_changes_between_members_as_percent_of_their_mean_size": 23.5}}}]}